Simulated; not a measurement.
{"material": "Pm-3m ScF₃(100) on C2/m BiSe₂(100)", "family": "junctions of semiconductors and insulators", "design": {"substrate": "BiSe2", "film": "ScF3", "fit": 1}, "method": "One abrupt interface between two stoichiometric slabs in vacuum, at 0 K, with the film strained to the substrate. Indices are on the axes of each space group's standard setting. Each crystal was relaxed beforehand in r²SCAN+rVV10 in VASP. The learned potential PET-MAD ranked its faces and endings, and with D3 chose the arrangement, and but for magnetic metals and some other magnets set the film's thinning and inner displacements and each slab's far face, which DFT holds as they are. r²SCAN+rVV10 in our DFT code (PAW, 480 eV, dipole correction) relaxed up to 6 Å on each side of the interface, and the same atoms of each slab alone, for up to three pairs of endings. The values are those of the pair with the highest work of separation less the cost of its two cuts, which is the potential's less what the bare slabs gain in DFT. Band edges are those of the unstrained bulk crystals in HSE06, plus any spin–orbit shift, lined up by the atoms' potentials in each slab's middle, and followed to the interface along any field there. The spin–orbit shifts of BiSe₂ are HSE06's own, on that build. They're how far the whole zone's edges move, against the mean potential, when the coupling is turned on.", "check_against_measurements": {"summary": "The valence offsets were compared with published measurements on 103 pairs, whatever face was measured, and the conduction offsets on 40, many of them derived from measured gaps. They were 0.91 and 0.93 eV off (root mean square). Half of the valence offsets were within 0.38 eV, but 19 missed by over 1 eV, and the worst by 3.9 eV. Sorted afterwards, those with a face that is said to be made neutral by a partly filled plane, or with a warning of a field, did no better than predicting no change, and those with a gap of over 6 eV were about 1.2 eV off. The work and the dipole are unchecked. About a fifth of the library was added after this comparison: most of its magnets, ordered alloys and semimetals, every crystal of over 24 atoms, and those with Pr, Nd or a noble gas.", "properties": {"valence offset": {"bar": "missed, with a mean error in a change of 0.92 eV, against a bar of 0.35 and 1.76 for predicting no change", "least_change_taken_as_resolved": "0.95 eV"}, "conduction offset": {"bar": "missed, with a mean error in a change of 0.70 eV, against a bar of 0.35 and 1.42 for predicting no change", "least_change_taken_as_resolved": "0.95 eV"}}}, "known_limit": "Our DFT code often warns that a k-mesh, which is shifted off Γ, lacks the crystal's symmetry. For 107 bulk crystals with that warning, the HSE06 gaps were within 0.1 eV of VASP's. Its effect on the slabs is untested.", "warnings": ["Nothing tests how far the two crystals would react in time, or whether this interface could be grown. Other faces, endings or oxygen contents can give very different values."], "caution": "Some of these results are doubtful; see the notes after them.", "substrate": {"formula": "BiSe2", "space_group": "C2/m", "lattice_lengths_A": [16.756, 4.162, 12.138], "face": "(100)", "cells_in_the_ending": 1, "outer_planes_before_relaxing": "BiSe, Se at 0.7 Å, Bi at 1.3 Å, Se at 1.7 Å", "on_the_relaxed_bare_face": "each element's outermost atom lies at a depth of 0.0 Å for Bi and 0.1 Å for Se", "hse06_gap_eV": 0.7, "r2scan_rvv10_gap_without_spin_orbit_coupling_eV": 1.05, "spin_orbit_coupling_included": true, "bare_ionisation_energy_eV": 5.23, "bare_electron_affinity_eV": 4.52}, "film": {"formula": "ScF3", "space_group": "Pm-3m", "lattice_lengths_A": [4.032, 4.032, 4.032], "face": "(100)", "cells_in_the_ending": 2, "outer_planes_before_relaxing": "F, Sc₂F₄ at 2.0 Å", "on_the_relaxed_bare_face": "each element's outermost atom lies at a depth of 0.0 Å for F and 1.8 Å for Sc", "note": "The lattice lengths are the unstrained crystal's, and the bare levels the strained film's.", "hse06_gap_eV": 8.79, "r2scan_rvv10_gap_without_spin_orbit_coupling_eV": 6.98, "spin_orbit_coupling_included": false, "bare_ionisation_energy_eV": 11.8, "bare_electron_affinity_eV": 3.01}, "fit": "6 cells of ScF₃(100) on 2 of BiSe₂(100), with [001] along [010], in 101.0 Å² and 216 atoms; the film is strained by +3.2% and +0.4% in the plane and −0.1% along its normal", "values": {"valence_offset_eV": -5.18, "conduction_offset_eV": 2.91, "work_of_separation_J_per_m2": 0.52, "shortest_distance_across_A": 2.31, "interface_dipole_eV": 1.39, "alignment": "straddling (type I), with the lower conduction edge in BiSe₂ and the higher valence edge in BiSe₂"}, "standard_errors": {}, "definitions": {"valence_offset_eV": "The film's valence edge less the substrate's.", "conduction_offset_eV": "The film's conduction edge less the substrate's.", "work_of_separation_J_per_m2": "The energy to part the interface into two relaxed slabs, with the film still strained.", "shortest_distance_across_A": "The shortest distance between an atom of the substrate and one of the film.", "interface_dipole_eV": "How far joining raises the film's levels against the substrate's, from where a common vacuum level puts them."}, "search": ["the learned potential PET-MAD, with D3's dispersion, relaxed 32 placings, and has a work of separation of 0.59 J/m² for this one", "BiSe₂ ends, before relaxing and in one cell of its face, in BiSe, Se at 0.7 Å, Bi at 1.3 Å, Se at 1.7 Å", "ScF₃(100) is made neutral by a partly filled outer plane, and ends, before relaxing and in 2 cells of its face, in F, Sc₂F₄ at 2.0 Å"], "other_endings": [], "bonding": "shortest distance across 2.31 Å (F–Bi, the film's atom first); contacts within 1.17 times their covalent radii and 0.7 Å of both atoms' shortest: F–Bi 1.0 per nm² at 2.31 Å, Sc–Se 3.0 per nm² at 2.71–2.84 Å", "structure": {"cell_A": [[-8.324, 0.0, 0.0], [-4.162, -12.138, 0.0], [0.0, 0.0, 60.48]], "symbols": "Se Bi Se Bi Se Se Se Se Bi Se Bi Se Se Bi Se Bi Se Se Se Se Bi Se Bi Se Se Bi Se Bi Se Se Se Se Bi Se Bi Se Se Bi Se Bi Se Se Se Se Bi Se Bi Se Se Bi Se Bi Se Se Se Se Bi Se Bi Se Se Bi Se Bi Se Se Se Se Bi Se Bi Se Se Bi Se Bi Se Se Se Se Bi Se Bi Se Se Bi Se Bi Se Se Se Se Bi Se Bi Se F Sc F F Sc F F F F Sc F F Sc F F F F Sc F F Sc F F F F Sc F F Sc F F F F Sc F F Sc F F F F Sc F F Sc F F F F Sc F F Sc F F F F Sc F F Sc F F F F Sc F F Sc F F F F Sc F F Sc F F F F Sc F F Sc F F F F Sc F F Sc F F F F Sc F F Sc F F F F Sc F F Sc F F F F Sc F F Sc F F F", "substrate_atoms": 96, "positions_from_the_learned_potential_A": [[-8.3, -11.64, 6.87], [-6.77, -7.87, 7.6], [-5.88, -5.54, 8.07], [-6.22, -0.06, 8.66], [-4.15, -2.19, 8.83], [-8.9, -8.07, 9.48], [-4.15, -10.22, 10.47], [-8.31, -3.22, 10.98], [-6.22, -5.24, 11.36], [-6.28, -0.43, 12.06], [-6.24, -9.89, 12.6], [-8.32, -6.96, 12.75], [-6.24, -4.0, 13.83], [-4.16, -1.08, 13.98], [-8.32, -10.55, 14.55], [-8.32, -5.65, 15.14], [-6.24, -7.71, 15.48], [-6.24, -0.87, 16.13], [-6.24, -3.05, 17.1], [-6.24, -8.34, 17.75], [-8.32, -10.41, 18.09], [-4.16, -5.51, 18.68], [-8.32, -2.84, 19.25], [-6.24, -12.05, 19.4], [-8.32, -9.09, 20.48], [-6.24, -6.16, 20.63], [-6.24, -3.5, 21.2], [-6.24, -10.74, 21.79], [-4.16, -0.66, 22.13], [-8.32, -5.96, 22.79], [-4.16, -8.14, 23.75], [-8.32, -1.3, 24.41], [-6.24, -3.36, 24.75], [-6.24, -10.6, 25.34], [-6.24, -7.93, 25.91], [-8.32, -5.0, 26.06], [-6.24, -2.04, 27.14], [-4.16, -11.25, 27.29], [-8.38, -8.61, 27.86], [-8.44, -3.67, 28.43], [-6.3, -5.86, 28.85], [-6.07, -11.21, 29.42], [-6.93, -0.86, 30.57], [-6.23, -6.79, 31.02], [-8.62, -8.94, 31.8], [-4.08, -3.67, 31.61], [-1.07, -1.02, 32.46], [-7.65, -11.32, 32.89], [-4.14, -11.64, 6.87], [-10.93, -7.87, 7.6], [-10.04, -5.54, 8.07], [-2.05, -0.06, 8.66], [-8.31, -2.19, 8.83], [-4.73, -8.07, 9.48], [-8.31, -10.22, 10.47], [-4.15, -3.22, 10.98], [-2.06, -5.24, 11.36], [-2.12, -0.43, 12.06], [-10.41, -9.89, 12.6], [-4.16, -6.96, 12.75], [-2.08, -4.0, 13.83], [-8.32, -1.08, 13.98], [-4.16, -10.55, 14.55], [-4.16, -5.65, 15.14], [-10.41, -7.71, 15.48], [-2.08, -0.87, 16.13], [-2.08, -3.05, 17.1], [-10.41, -8.34, 17.75], [-4.16, -10.41, 18.09], [-8.32, -5.51, 18.68], [-4.16, -2.84, 19.25], [-10.41, -12.05, 19.4], [-4.16, -9.09, 20.48], [-10.41, -6.16, 20.63], [-2.08, -3.5, 21.2], [-10.41, -10.74, 21.79], [-8.32, -0.66, 22.13], [-4.16, -5.96, 22.79], [-8.32, -8.14, 23.75], [-4.16, -1.3, 24.41], [-2.08, -3.36, 24.75], [-10.41, -10.6, 25.34], [-10.41, -7.93, 25.91], [-4.16, -5.0, 26.06], [-2.08, -2.04, 27.14], [-8.32, -11.25, 27.29], [-4.15, -8.56, 27.78], [-4.28, -3.84, 28.5], [-2.13, -5.75, 28.69], [-10.31, -10.94, 29.66], [-2.71, -2.0, 30.52], [-10.61, -6.82, 30.83], [-4.28, -8.8, 30.66], [-7.75, -3.28, 32.77], [-5.51, -1.64, 32.78], [-11.02, -8.69, 33.09], [-7.32, -3.33, 53.61], [-7.32, -3.36, 51.79], [-3.15, -5.33, 51.72], [-5.17, -3.36, 51.69], [-3.16, -3.36, 51.53], [-3.16, -1.38, 51.74], [-9.46, -3.35, 51.69], [-7.32, -3.35, 49.62], [-3.15, -3.35, 49.6], [-7.32, -3.36, 47.61], [-3.15, -5.38, 47.61], [-5.23, -3.36, 47.61], [-3.15, -3.36, 47.61], [-3.15, -1.33, 47.61], [-9.4, -3.36, 47.61], [-7.32, -3.36, 45.59], [-3.15, -3.36, 45.59], [-7.32, -3.36, 43.58], [-3.15, -5.38, 43.58], [-5.23, -3.36, 43.58], [-3.15, -3.36, 43.58], [-3.15, -1.33, 43.58], [-9.4, -3.36, 43.58], [-7.32, -3.36, 41.57], [-3.15, -3.36, 41.57], [-7.32, -3.36, 39.55], [-3.15, -5.38, 39.55], [-5.23, -3.36, 39.55], [-3.15, -3.36, 39.55], [-3.15, -1.33, 39.55], [-9.4, -3.36, 39.55], [-7.16, -3.46, 37.52], [-3.21, -3.45, 37.5], [-7.32, -3.4, 35.56], [-3.15, -5.36, 35.22], [-5.2, -3.33, 35.21], [-3.08, -3.3, 35.52], [-3.41, -1.29, 35.82], [-9.35, -3.44, 35.76], [-2.48, -2.43, 33.8], [-3.15, -7.38, 53.61], [-3.15, -7.4, 51.79], [-7.32, -9.38, 51.72], [-9.33, -7.41, 51.69], [-7.32, -7.4, 51.53], [-7.32, -5.43, 51.74], [-5.3, -7.4, 51.69], [-3.16, -7.4, 49.62], [-7.32, -7.4, 49.6], [-3.15, -7.4, 47.61], [-7.32, -9.43, 47.61], [-9.4, -7.4, 47.61], [-7.32, -7.4, 47.61], [-7.32, -5.38, 47.61], [-5.23, -7.4, 47.61], [-3.15, -7.4, 45.59], [-7.32, -7.4, 45.59], [-3.15, -7.4, 43.58], [-7.32, -9.43, 43.58], [-9.4, -7.4, 43.58], [-7.32, -7.4, 43.58], [-7.32, -5.38, 43.58], [-5.23, -7.4, 43.58], [-3.15, -7.4, 41.57], [-7.32, -7.4, 41.57], [-3.15, -7.4, 39.55], [-7.32, -9.43, 39.55], [-9.4, -7.4, 39.55], [-7.32, -7.4, 39.55], [-7.32, -5.38, 39.55], [-5.23, -7.4, 39.55], [-3.22, -7.24, 37.51], [-7.27, -7.33, 37.5], [-3.16, -7.4, 35.55], [-7.3, -9.42, 35.65], [-9.42, -7.37, 35.62], [-7.33, -7.42, 35.5], [-7.28, -5.4, 35.34], [-5.22, -7.37, 35.32], [-7.62, -7.73, 33.52], [-7.32, -11.42, 53.61], [-7.32, -11.45, 51.79], [-7.32, -1.29, 51.72], [-5.17, -11.45, 51.69], [-11.48, -11.45, 51.53], [-11.49, -9.48, 51.74], [-9.46, -11.45, 51.69], [-7.32, -11.45, 49.62], [-11.48, -11.44, 49.6], [-7.32, -11.45, 47.61], [-7.32, -1.33, 47.61], [-5.23, -11.45, 47.61], [-11.48, -11.45, 47.61], [-11.48, -9.43, 47.61], [-9.4, -11.45, 47.61], [-7.32, -11.45, 45.59], [-11.48, -11.45, 45.59], [-7.32, -11.45, 43.58], [-7.32, -1.33, 43.58], [-5.23, -11.45, 43.58], [-11.48, -11.45, 43.58], [-11.48, -9.43, 43.58], [-9.4, -11.45, 43.58], [-7.32, -11.45, 41.57], [-11.48, -11.45, 41.57], [-7.32, -11.45, 39.55], [-7.32, -1.33, 39.55], [-5.23, -11.45, 39.55], [-11.48, -11.45, 39.55], [-11.48, -9.43, 39.55], [-9.4, -11.45, 39.55], [-7.31, -11.37, 37.56], [-11.58, -11.56, 37.55], [-7.45, -11.42, 35.6], [-7.31, -1.39, 35.63], [-5.36, -11.57, 35.42], [-11.58, -11.44, 35.56], [-3.36, -9.42, 35.86], [-9.52, -11.36, 35.61], [-11.54, -11.85, 33.63]], "relaxed_positions_A": [[-8.3, -11.64, 6.87], [-6.77, -7.87, 7.6], [-5.88, -5.54, 8.07], [-6.22, -0.06, 8.66], [-4.15, -2.19, 8.83], [-8.9, -8.07, 9.48], [-4.15, -10.22, 10.47], [-8.31, -3.22, 10.98], [-6.22, -5.24, 11.36], [-6.28, -0.43, 12.06], [-6.24, -9.89, 12.6], [-8.32, -6.96, 12.75], [-6.24, -4.0, 13.83], [-4.16, -1.08, 13.98], [-8.32, -10.55, 14.55], [-8.32, -5.65, 15.14], [-6.24, -7.71, 15.48], [-6.24, -0.87, 16.13], [-6.24, -3.05, 17.1], [-6.24, -8.34, 17.75], [-8.32, -10.41, 18.09], [-4.16, -5.51, 18.68], [-8.32, -2.84, 19.25], [-6.24, -12.05, 19.4], [-8.32, -9.09, 20.48], [-6.24, -6.16, 20.63], [-6.24, -3.5, 21.2], [-6.24, -10.74, 21.79], [-4.16, -0.66, 22.13], [-8.32, -5.96, 22.79], [-4.16, -8.14, 23.75], [-8.32, -1.3, 24.41], [-6.24, -3.36, 24.75], [-6.24, -10.6, 25.34], [-6.24, -7.93, 25.91], [-8.32, -5.0, 26.06], [-6.24, -2.04, 27.14], [-4.16, -11.25, 27.29], [-8.34, -8.61, 27.87], [-8.45, -3.66, 28.43], [-6.34, -5.88, 28.86], [-5.98, -11.17, 29.56], [-6.83, -0.89, 30.45], [-6.21, -6.7, 31.07], [-8.53, -8.87, 31.7], [-4.15, -3.71, 31.62], [-1.1, -0.67, 32.05], [-7.65, -11.25, 32.86], [-4.14, -11.64, 6.87], [-10.93, -7.87, 7.6], [-10.04, -5.54, 8.07], [-2.05, -0.06, 8.66], [-8.31, -2.19, 8.83], [-4.73, -8.07, 9.48], [-8.31, -10.22, 10.47], [-4.15, -3.22, 10.98], [-2.06, -5.24, 11.36], [-2.12, -0.43, 12.06], [-10.41, -9.89, 12.6], [-4.16, -6.96, 12.75], [-2.08, -4.0, 13.83], [-8.32, -1.08, 13.98], [-4.16, -10.55, 14.55], [-4.16, -5.65, 15.14], [-10.41, -7.71, 15.48], [-2.08, -0.87, 16.13], [-2.08, -3.05, 17.1], [-10.41, -8.34, 17.75], [-4.16, -10.41, 18.09], [-8.32, -5.51, 18.68], [-4.16, -2.84, 19.25], [-10.41, -12.05, 19.4], [-4.16, -9.09, 20.48], [-10.41, -6.16, 20.63], [-2.08, -3.5, 21.2], [-10.41, -10.74, 21.79], [-8.32, -0.66, 22.13], [-4.16, -5.96, 22.79], [-8.32, -8.14, 23.75], [-4.16, -1.3, 24.41], [-2.08, -3.36, 24.75], [-10.41, -10.6, 25.34], [-10.41, -7.93, 25.91], [-4.16, -5.0, 26.06], [-2.08, -2.04, 27.14], [-8.32, -11.25, 27.29], [-4.15, -8.55, 27.77], [-4.3, -3.84, 28.5], [-2.12, -5.74, 28.65], [-10.28, -10.92, 29.59], [-2.86, -2.02, 30.49], [-10.53, -6.71, 30.84], [-4.17, -8.68, 30.71], [-7.87, -3.11, 32.75], [-5.57, -1.68, 32.76], [-10.91, -8.7, 33.08], [-7.35, -3.29, 53.56], [-7.36, -3.32, 51.73], [-3.19, -5.29, 51.66], [-5.21, -3.32, 51.64], [-3.19, -3.32, 51.47], [-3.2, -1.34, 51.69], [-9.5, -3.31, 51.64], [-7.36, -3.31, 49.57], [-3.19, -3.31, 49.55], [-7.35, -3.32, 47.56], [-3.19, -5.34, 47.56], [-5.27, -3.32, 47.56], [-3.19, -3.32, 47.56], [-3.19, -1.29, 47.56], [-9.44, -3.32, 47.56], [-7.35, -3.32, 45.54], [-3.19, -3.32, 45.54], [-7.35, -3.32, 43.53], [-3.19, -5.34, 43.53], [-5.27, -3.32, 43.53], [-3.19, -3.32, 43.53], [-3.19, -1.29, 43.53], [-9.44, -3.32, 43.53], [-7.35, -3.32, 41.52], [-3.19, -3.32, 41.52], [-7.35, -3.32, 39.5], [-3.19, -5.34, 39.5], [-5.27, -3.32, 39.5], [-3.19, -3.32, 39.5], [-3.19, -1.29, 39.5], [-9.44, -3.32, 39.5], [-7.23, -3.42, 37.49], [-3.25, -3.41, 37.48], [-7.4, -3.34, 35.5], [-3.2, -5.33, 35.22], [-5.28, -3.28, 35.18], [-3.14, -3.24, 35.46], [-3.46, -1.24, 35.87], [-9.41, -3.39, 35.74], [-2.65, -2.4, 33.8], [-3.19, -7.33, 53.56], [-3.19, -7.36, 51.73], [-7.35, -9.34, 51.66], [-9.37, -7.36, 51.64], [-7.36, -7.36, 51.47], [-7.36, -5.39, 51.69], [-5.34, -7.36, 51.64], [-3.2, -7.36, 49.57], [-7.36, -7.35, 49.55], [-3.19, -7.36, 47.56], [-7.35, -9.38, 47.56], [-9.44, -7.36, 47.56], [-7.35, -7.36, 47.56], [-7.35, -5.34, 47.56], [-5.27, -7.36, 47.56], [-3.19, -7.36, 45.54], [-7.35, -7.36, 45.54], [-3.19, -7.36, 43.53], [-7.35, -9.38, 43.53], [-9.44, -7.36, 43.53], [-7.35, -7.36, 43.53], [-7.35, -5.34, 43.53], [-5.27, -7.36, 43.53], [-3.19, -7.36, 41.52], [-7.35, -7.36, 41.52], [-3.19, -7.36, 39.5], [-7.35, -9.38, 39.5], [-9.44, -7.36, 39.5], [-7.35, -7.36, 39.5], [-7.35, -5.34, 39.5], [-5.27, -7.36, 39.5], [-3.24, -7.22, 37.48], [-7.3, -7.3, 37.47], [-3.19, -7.36, 35.51], [-7.36, -9.38, 35.64], [-9.46, -7.32, 35.6], [-7.37, -7.38, 35.46], [-7.32, -5.36, 35.33], [-5.26, -7.34, 35.29], [-7.64, -7.72, 33.49], [-7.35, -11.38, 53.56], [-7.36, -11.41, 51.73], [-7.35, -1.24, 51.66], [-5.21, -11.41, 51.64], [-11.52, -11.41, 51.47], [-11.53, -9.43, 51.69], [-9.5, -11.4, 51.64], [-7.36, -11.4, 49.57], [-11.52, -11.4, 49.55], [-7.35, -11.41, 47.56], [-7.35, -1.29, 47.56], [-5.27, -11.41, 47.56], [-11.52, -11.41, 47.56], [-11.52, -9.38, 47.56], [-9.44, -11.41, 47.56], [-7.35, -11.41, 45.54], [-11.52, -11.41, 45.54], [-7.35, -11.41, 43.53], [-7.35, -1.29, 43.53], [-5.27, -11.41, 43.53], [-11.52, -11.41, 43.53], [-11.52, -9.38, 43.53], [-9.44, -11.41, 43.53], [-7.35, -11.41, 41.52], [-11.52, -11.41, 41.52], [-7.35, -11.41, 39.5], [-7.35, -1.29, 39.5], [-5.27, -11.41, 39.5], [-11.52, -11.41, 39.5], [-11.52, -9.38, 39.5], [-9.44, -11.41, 39.5], [-7.36, -11.29, 37.54], [-11.6, -11.5, 37.52], [-7.47, -11.4, 35.56], [-7.32, -1.33, 35.64], [-5.39, -11.51, 35.44], [-11.62, -11.4, 35.51], [-3.4, -9.38, 35.83], [-9.54, -11.32, 35.55], [-11.61, -11.79, 33.59]], "largest_force_eV_per_A": 0.062}, "notes_on_the_results": {"warnings": ["In the slab of ScF₃, the elements' potentials have shifted from the bulk's by amounts that differ by 0.29 eV, and their mean places its edges.", "ScF₃'s bare levels, and so the dipole, are those of its partly filled plane, and may be far from a real surface's. So may the line-up, where the crystals hardly bond.", "The joined cell has rearranged, moving an atom of Se in BiSe₂ by 1.8 Å, and another search could end elsewhere.", "Alone, the slab of BiSe₂ has rearranged, moving an atom of Se by 2.2 Å, much as in the joined cell. Its bare levels are that slab's, and the work is measured against it.", "The comparison with measurements had no search of the whole zone, and took every spin–orbit shift from r²SCAN, so it doesn't test how the edges of BiSe₂ are found here."]}, "run_times": ["structure search with the learned potential PET-MAD and D3 (216 atoms): 767 s on 16 vCPUs (AMD EPYC).", "r²SCAN+rVV10 potentials and edges of a bulk crystal in our DFT code, 2 runs (4 to 12 atoms): 6 to 14 s each on 16 vCPUs (AMD EPYC).", "HSE06 band edges of a bulk crystal in our DFT code, 2 runs (4 to 12 atoms): 5 to 15 s each on 16 vCPUs (AMD EPYC).", "r²SCAN+rVV10 relaxation of a slab in our DFT code, 3 runs (96 to 216 atoms): 130 to 2,513 s each on 16 vCPUs (Intel Xeon).", "r²SCAN+rVV10 single point of a slab in our DFT code (216 atoms): 343 s on 60 vCPUs (Intel Xeon).", "r²SCAN+rVV10 single point of a slab in our DFT code, 2 runs (96 to 120 atoms): 117 to 151 s each on 16 vCPUs (Intel Xeon).", "HSE06 band edges of BiSe₂, at listed points and over the zone, in our DFT code (12 atoms): 23 s on 16 vCPUs (AMD EPYC).", "HSE06 band edges of BiSe₂ over the zone, without and with spin–orbit coupling, each started from r²SCAN, in our DFT code (12 atoms): 514 s on 16 vCPUs (Intel Xeon).", "HSE06 band edges of ScF₃, at listed points and over the zone, in our DFT code (4 atoms): 10 s on 16 vCPUs (Intel Xeon)."]}